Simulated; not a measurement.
{"step": "RhH(CO)4* → RhH(CO)3* + CO*", "face": "Rh(111)", "method": "r²SCAN+rVV10 single points in two plane-wave PAW programs, our DFT code and VASP 6.6.1 (at 600 eV, mostly on its GW or hard potentials, with real-space projectors and from a rough start in RPBE), on a saddle and the minima on its two sides, as rev-vdW-DF2 made them from a learned potential's path. They share the slab of 64 atoms, the k-mesh and the smearing. Both values are without spin, so that they can be compared. rev-vdW-DF2 found no moment at the saddle, though r²SCAN may have a lower, magnetic state. The minima needn't be the lowest states of the reactants and products, and a star marks what is adsorbed. This tests the programs, and says nothing of the functional's own error.", "bonded": {"before": "Rh to 3 Rh; C to 1 Rh (×3); H to 3 Rh", "top": "Rh to 3 Rh; C to 1 Rh (×3); H to 3 Rh", "after": "Rh to 3 Rh; C to 3 Rh; C to 1 Rh (×2); H to 3 Rh"}, "top_above_the_minimum_before_it_eV": {"our DFT code": 0.014, "VASP": 0.017, "difference": "0.003 eV, of values near zero"}, "top_above_the_minimum_after_it_eV": {"our DFT code": 0.384, "VASP": 0.386, "difference": "0.002 eV, 0.5% of their mean size"}, "run_times": ["r²SCAN+rVV10 single point on a slab in our DFT code, with a search for lower electronic states, 3 runs (74 atoms): 199 to 242 s each on 16 vCPUs (AMD EPYC)."]}